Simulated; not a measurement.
{"series": "Reactions with H2O2 in the gas: protolysis, by its H–OOH, at a precursor's H", "what_changes": "the precursor, which may be a fragment of one or the product of its earlier exchanges, and may never have been made", "about": "These values are gathered from the members' own records, and the series may have further members that aren't given here. A pair of members is compared in the methods that have both. The methods disagree on it if two put it in opposite orders, each by more than any stated margin, and it's otherwise too close to tell if one is within that margin. Signs are counted likewise. A percentage is null where the mean size is within the margin. Agreement between methods doesn't show that they're right.", "quantities": [{"quantity": "the reaction's enthalpy at 298 K, in kJ/mol", "methods_and_checks": ["Single points in def2-TZVPD in PySCF, on ωB97X-D3(BJ) structures (or in a few cases ωB97X-V's) that the learned potential OrbMol-v2 proposed, with harmonic thermal terms. Each is one reaction of free molecules in the gas, which was listed by rule, and the pair may react faster in another way. Against measurements on small molecules, ωB97M-V missed three of our five marks. Its reaction enthalpies are off by 7 kJ/mol on average (8%) in 27 cases with no transition metal, which passed, and by 20 (24%) in 14 with one, which missed. Its 16 rates of abstraction are off threefold on average, which passed. Its 12 other rates are off twentyfold, and their changes between like cases by 106%, which missed. The worst are its only two of transition metals: Ti(NMe2)4 with NH3 is ten million times too slow, for no known reason, and Fe(CO)4 with H2, which changes spin, 20,000 times too fast. Its 20 activation energies are off by 7 kJ/mol (42%), which missed. In that order CCSD(T), which lacks that Ti case, is off by 6%, 16%, elevenfold, eightfold and 21%. Four more cases have no calculated rate. Nearly all the rates are of silanes and germanes, and none is of Mo, W, Ru, Rh or Ir, nor of an exchange between centres, a silylation, an addition to an oxo or a transfer of O."], "members": [{"member": "AlH(CH3)2 + H2O2 → Al(CH3)2(OOH) + H2", "note": "Its own record has doubts.", "ωB97M-V": -143.3, "PW6B95-D3(BJ)": -145.5, "PBE0-D3(BJ)": -134.7, "r²SCAN-D4": -154.3}, {"member": "GeH4 + H2O2 → GeH3OOH + H2", "ωB97M-V": -12.0, "PW6B95-D3(BJ)": -12.6, "PBE0-D3(BJ)": -5.6, "r²SCAN-D4": -18.2}, {"member": "MoH2Cp2 + H2O2 → MoH(OOH)Cp2 + H2 (Cp is cyclopentadienyl, C5H5)", "ωB97M-V": -5.0, "PW6B95-D3(BJ)": -9.7, "PBE0-D3(BJ)": 3.3, "r²SCAN-D4": -26.2}, {"member": "SiH2Cl2 + H2O2 → SiHCl2OOH + H2", "ωB97M-V": -87.7, "PW6B95-D3(BJ)": -85.5, "PBE0-D3(BJ)": -78.6, "r²SCAN-D4": -95.2}, {"member": "SiH2I2 + H2O2 → SiHI2OOH + H2", "ωB97M-V": -79.6, "PW6B95-D3(BJ)": -77.9, "PBE0-D3(BJ)": -70.5, "r²SCAN-D4": -87.2}, {"member": "SiH3N(CH3)2 + H2O2 → SiH2(N(CH3)2)(OOH) + H2", "ωB97M-V": -98.7, "PW6B95-D3(BJ)": -96.9, "PBE0-D3(BJ)": -89.2, "r²SCAN-D4": -104.0}, {"member": "SiHCl3 + H2O2 → SiCl3OOH + H2", "ωB97M-V": -82.4, "PW6B95-D3(BJ)": -79.3, "PBE0-D3(BJ)": -72.7, "r²SCAN-D4": -89.6}, {"member": "WH2Cp2 + H2O2 → WH(OOH)Cp2 + H2 (Cp is cyclopentadienyl, C5H5)", "ωB97M-V": -17.6, "PW6B95-D3(BJ)": -20.8, "PBE0-D3(BJ)": -8.3, "r²SCAN-D4": -35.8}], "agreement": {"margin": 4.0, "all methods": {"on_each_member's_sign": {"agree": 7, "disagree": 0, "too_close_to_tell": 1}, "on_each_pair's_order": {"agree": 25, "disagree": 1, "too_close_to_tell": 2}}, "PW6B95-D3(BJ) against ωB97M-V": {"on_each_member's_sign": {"agree": 8, "disagree": 0}, "on_each_pair's_order": {"agree": 26, "disagree": 0, "too_close_to_tell": 2}, "mean_difference": -0.237, "mean_absolute_difference_as_percent_of_the_mean_size": 3.7, "mean_absolute_difference_in_changes_between_members_as_percent_of_their_mean_size": 5.9}, "PBE0-D3(BJ) against ωB97M-V": {"on_each_member's_sign": {"agree": 7, "disagree": 0, "too_close_to_tell": 1}, "on_each_pair's_order": {"agree": 26, "disagree": 0, "too_close_to_tell": 2}, "mean_difference": 8.75, "mean_absolute_difference_as_percent_of_the_mean_size": 13.3, "mean_absolute_difference_in_changes_between_members_as_percent_of_their_mean_size": 1.9}, "r²SCAN-D4 against ωB97M-V": {"on_each_member's_sign": {"agree": 8, "disagree": 0}, "on_each_pair's_order": {"agree": 26, "disagree": 1, "too_close_to_tell": 1}, "mean_difference": -10.5, "mean_absolute_difference_as_percent_of_the_mean_size": 16.0, "mean_absolute_difference_in_changes_between_members_as_percent_of_their_mean_size": 11.3}}}, {"quantity": "the enthalpy of the fastest path's highest saddle over the free reactants at 298 K, in kJ/mol", "methods_and_checks": ["Single points in def2-TZVPD in PySCF, on ωB97X-D3(BJ) structures (or in a few cases ωB97X-V's) that the learned potential OrbMol-v2 proposed, with harmonic thermal terms. Each is one reaction of free molecules in the gas, which was listed by rule, and the pair may react faster in another way. Against measurements on small molecules, ωB97M-V missed three of our five marks. Its reaction enthalpies are off by 7 kJ/mol on average (8%) in 27 cases with no transition metal, which passed, and by 20 (24%) in 14 with one, which missed. Its 16 rates of abstraction are off threefold on average, which passed. Its 12 other rates are off twentyfold, and their changes between like cases by 106%, which missed. The worst are its only two of transition metals: Ti(NMe2)4 with NH3 is ten million times too slow, for no known reason, and Fe(CO)4 with H2, which changes spin, 20,000 times too fast. Its 20 activation energies are off by 7 kJ/mol (42%), which missed. In that order CCSD(T), which lacks that Ti case, is off by 6%, 16%, elevenfold, eightfold and 21%. Four more cases have no calculated rate. Nearly all the rates are of silanes and germanes, and none is of Mo, W, Ru, Rh or Ir, nor of an exchange between centres, a silylation, an addition to an oxo or a transfer of O."], "members": [{"member": "AlH(CH3)2 + H2O2 → Al(CH3)2(OOH) + H2", "note": "Its own record has doubts.", "ωB97M-V": -22.8, "PW6B95-D3(BJ)": -23.4, "PBE0-D3(BJ)": -30.4, "r²SCAN-D4": -45.4}, {"member": "GeH4 + H2O2 → GeH3OOH + H2", "ωB97M-V": 176.2, "PW6B95-D3(BJ)": 172.7, "PBE0-D3(BJ)": 164.5, "r²SCAN-D4": 152.0}, {"member": "MoH2Cp2 + H2O2 → MoH(OOH)Cp2 + H2 (Cp is cyclopentadienyl, C5H5)", "ωB97M-V": 198.5, "PW6B95-D3(BJ)": 186.8, "PBE0-D3(BJ)": 192.0, "r²SCAN-D4": 166.3}, {"member": "SiH2Cl2 + H2O2 → SiHCl2OOH + H2", "ωB97M-V": 128.6, "PW6B95-D3(BJ)": 126.2, "PBE0-D3(BJ)": 117.8, "r²SCAN-D4": 105.5}, {"member": "SiH2I2 + H2O2 → SiHI2OOH + H2", "ωB97M-V": 132.8, "PW6B95-D3(BJ)": 129.4, "PBE0-D3(BJ)": 120.9, "r²SCAN-D4": 110.0}, {"member": "SiH3N(CH3)2 + H2O2 → SiH2(N(CH3)2)(OOH) + H2", "ωB97M-V": 126.2, "PW6B95-D3(BJ)": 125.3, "PBE0-D3(BJ)": 118.4, "r²SCAN-D4": 105.2}, {"member": "SiHCl3 + H2O2 → SiCl3OOH + H2", "ωB97M-V": 136.2, "PW6B95-D3(BJ)": 133.4, "PBE0-D3(BJ)": 124.9, "r²SCAN-D4": 112.8}, {"member": "WH2Cp2 + H2O2 → WH(OOH)Cp2 + H2 (Cp is cyclopentadienyl, C5H5)", "ωB97M-V": 201.7, "PW6B95-D3(BJ)": 191.6, "PBE0-D3(BJ)": 195.6, "r²SCAN-D4": 171.7}], "agreement": {"margin": 4.0, "all methods": {"on_each_member's_sign": {"agree": 8, "disagree": 0}, "on_each_pair's_order": {"agree": 23, "disagree": 0, "too_close_to_tell": 5}}, "PW6B95-D3(BJ) against ωB97M-V": {"on_each_member's_sign": {"agree": 8, "disagree": 0}, "on_each_pair's_order": {"agree": 24, "disagree": 0, "too_close_to_tell": 4}, "mean_difference": -4.42, "mean_absolute_difference_as_percent_of_the_mean_size": 3.2, "mean_absolute_difference_in_changes_between_members_as_percent_of_their_mean_size": 6.1}, "PBE0-D3(BJ) against ωB97M-V": {"on_each_member's_sign": {"agree": 8, "disagree": 0}, "on_each_pair's_order": {"agree": 23, "disagree": 0, "too_close_to_tell": 5}, "mean_difference": -9.21, "mean_absolute_difference_as_percent_of_the_mean_size": 6.6, "mean_absolute_difference_in_changes_between_members_as_percent_of_their_mean_size": 3.9}, "r²SCAN-D4 against ωB97M-V": {"on_each_member's_sign": {"agree": 8, "disagree": 0}, "on_each_pair's_order": {"agree": 25, "disagree": 0, "too_close_to_tell": 3}, "mean_difference": -24.9, "mean_absolute_difference_as_percent_of_the_mean_size": 17.7, "mean_absolute_difference_in_changes_between_members_as_percent_of_their_mean_size": 5.8}}}]}